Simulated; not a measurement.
{"reaction": "HfF4 + (CH3)3CNH2 → Hf((CH3)3CNH)F3 + HF", "what": "Protolysis in the gas: the (CH3)3CNH of (CH3)3CNH2 takes the place of F on Hf, and that leaves with its H.", "about": "One reaction of two uncharged molecules in the gas. The first is a precursor for atomic layer or chemical vapour deposition, a fragment of one or the product of its earlier exchanges, and the other a co-reactant, etchant, by-product or radical that it may meet. Such reactions run where doses overlap, and are only analogues of those on a surface. The reaction was listed by rule, so the same pair may react faster in another way, and its molecules may never have been made. Each is taken as a monomer, though some, such as BH3 and many of Al's, dimerise. Formulas show which atoms are joined, and no multiple bonds.", "method": {"program": "PySCF 2.15.1, in Gaussian basis sets with density fitting. Elements beyond Kr have scalar-relativistic core potentials, and lighter ones no relativity.", "search": "The learned potential OrbMol-v2 searched each molecule's shapes, conformers and spins. It sought the path from random guesses with the bonds half made, and by drawing the free molecules together, and followed each saddle down on both sides. Isomers of one complex are taken to interconvert freely.", "structures": "The lowest few forms of each molecule and the lowest path's saddles were relaxed in ωB97X-D3(BJ), in def2-TZVP with def2-SVP on C and H. So were that path's intermediates, and the reactants' complex and the deepest one where the potential binds them by over 34 kJ/mol, in one whole spin. That functional also gave the harmonic vibrations (by finite differences), the dipoles, the Mayer bond orders and the Hirshfeld charges, whose free atoms are spherical, spin-restricted Hartree–Fock ones.", "energies": "Single points on those structures in def2-TZVPD, with no counterpoise correction. ωB97M-V is the main method, and each molecule has the spin that is lowest in it. Open shells are unrestricted, and so is a singlet saddle, pair's complex or molecule with a partly filled d shell, where ωB97X-D3(BJ) finds that lower. Those states were tested for stability only in that functional, from which the others start. The d⁰ molecules of Cr, Ru and Os were tested too, unless a doubt says otherwise, but are taken as open shells only where all four functionals prefer that by 8 kJ/mol or more, since exact exchange favours it. Other singlet molecules are restricted and untested. r²SCAN has no exact exchange, and usually puts barriers too low. Spin–orbit coupling is left out, but for the levels of free O, OH and halogen atoms, which are from separate first-order PBE0 runs in our DFT code.", "CCSD(T)": "On restricted Hartree–Fock orbitals with a frozen core, in def2-TZVPP, plus MP2's change on going to def2-QZVPP. It isn't extrapolated to a complete basis. Transition metals' outer s and p shells, and the d shells of Ga to Br and In to I, are correlated in these valence bases with no counterpoise correction, which overbinds their saddles and complexes (by up to 26 kJ/mol, or 39%, in a few tests in MP2).", "thermal_terms": "Ideal gases at 1 bar, of rigid rotors with unscaled harmonic vibrations, each in one conformer. The entropy of modes under about 100 cm⁻¹ is damped by Grimme's formula. All the methods share these terms.", "rates": "Transition-state theory from the free reactants over each saddle, with Eckart's tunnelling. That is in series with their meeting, as hard spheres 5 Å across, and with the products' parting, by detailed balance with such a meeting (or for a single product, with its falling apart at kT/h). They're forward rates, in the limit of high pressure, with any complex in a steady state. An error of 10 kJ/mol changes one eightfold at 300 °C. The shared entropies' error can be tenfold too, and isn't in the spread."}, "known_errors": ["Against measurements on small molecules, ωB97M-V missed three of our five marks. Its reaction enthalpies are off by 7 kJ/mol on average (8%) in 27 cases with no transition metal, which passed, and by 20 (24%) in 14 with one, which missed. Its 16 rates of abstraction are off threefold on average, which passed. Its 12 other rates are off twentyfold, and their changes between like cases by 106%, which missed. The worst are its only two of transition metals: Ti(NMe2)4 with NH3 is ten million times too slow, for no known reason, and Fe(CO)4 with H2, which changes spin, 20,000 times too fast. Its 20 activation energies are off by 7 kJ/mol (42%), which missed. In that order CCSD(T), which lacks that Ti case, is off by 6%, 16%, elevenfold, eightfold and 21%. Four more cases have no calculated rate. Nearly all the rates are of silanes and germanes, and none is of Mo, W, Ru, Rh or Ir, nor of an exchange between centres, a silylation, an addition to an oxo or a transfer of O.", "In 47 random cases with a rate, most of them small, a separate search from other random starts gave one over ten times higher in 1 (2%), by 300,000 times, and over ten times lower in 2.", "DFT refines only the potential's lowest saddle for a stage, unless that fails. "], "molecules": {"HfF4": {"spin": "singlet", "reacting_bonds": ["Hf–F 1.90 Å, order 0.98"], "charges_e": ["Hf +1.07"], "dipole_D": 0.01, "symmetry_number": 12}, "(CH3)3CNH2": {"spin": "singlet", "reacting_bonds": ["H–N 1.02 Å, order 0.99"], "dipole_D": 1.29, "symmetry_number": 1}, "Hf((CH3)3CNH)F3": {"spin": "singlet", "reacting_bonds": ["Hf–N 2.02 Å, order 1.08"], "charges_e": ["Hf +0.90"], "dipole_D": 3.31, "symmetry_number": 1}, "HF": {"spin": "singlet", "reacting_bonds": ["H–F 0.93 Å, order 0.97"], "dipole_D": 1.9, "symmetry_number": 1}}, "reaction_enthalpy_at_298_K_kJ_mol": {"ωB97M-V": 96.3, "PW6B95-D3(BJ)": 93.6, "PBE0-D3(BJ)": 92.9, "r²SCAN-D4": 101.7, "CCSD(T)": 89.3, "range": "12.4 kJ/mol, 13% of their mean size", "signs": "agree"}, "of_which_zero_point_kJ_mol": -9.2, "reaction_entropy_at_298_K_J_mol_K": -16.3, "ωB97M-V_reaction_free_energy_at_1_bar_kJ_mol": {"100 °C": 103.1, "200 °C": 105.6, "300 °C": 108.0, "400 °C": 110.5}, "paths": [{"whole_spin": "singlet", "tries": 72, "path": "The lowest found. A lower one may exist.", "stages": [{"no_barrier": "On the potential the free products can fall together into the reactants' complex with no barrier. ωB97X-D3(BJ) single points at 19 places on that approach, from +3 to -229 kJ/mol over those molecules in their lowest spins, show none over 4 kJ/mol, though one between two of them wouldn't show, and that functional and basis tend to bind more than ωB97M-V does."}], "lowest_complexes_found": [{"what": "the reactants' complex", "enthalpy_over_the_free_reactants_at_298_K_kJ_mol": {"ωB97M-V": -113.1, "PW6B95-D3(BJ)": -109.6, "PBE0-D3(BJ)": -108.4, "r²SCAN-D4": -109.4, "range": "4.7 kJ/mol, 4% of their mean size", "signs": "agree"}, "entropy_at_298_K_J_mol_K": -155.4, "parting": ["Hf–F 1.93 Å, order 0.91", "H–N 1.02 Å, order 0.95"], "forming": ["Hf–N 2.41 Å, order 0.35", "H–F 2.53 Å, order 0.00"], "charge_on_the_first_reactants_atoms_e": -0.28}]}], "rates": {"no_saddle": "The methods enter only by the reaction's free energy, so their agreement says nothing of the rate's error.", "°C": [100, 200, 300, 400], "log10_rate_constant_cm3_per_molecule_and_s": {"ωB97M-V": [-23.7, -20.9, -19.0, -17.7], "PW6B95-D3(BJ)": [-23.3, -20.6, -18.8, -17.5], "PBE0-D3(BJ)": [-23.2, -20.5, -18.7, -17.5], "r²SCAN-D4": [-24.5, -21.5, -19.5, -18.2], "CCSD(T)": [-22.8, -20.1, -18.4, -17.2], "range": [1.7, 1.4, 1.1, 1.0]}, "ωB97M-V_log10_chance_per_collision": [-14.2, -11.4, -9.6, -8.3], "ωB97M-V_limited_at_300_°C_by": "the products' parting, so this is only a ceiling, and the need to line up can make the real rate far lower"}, "run_times": ["search over shapes, conformers and spins, with the learned potential OrbMol-v2, 4 runs (2 to 19 atoms): 12 to 64 s each on 4 vCPUs (AMD EPYC).", "ωB97X-D3(BJ) relaxations and vibrations, and single points in four functionals, in PySCF, 2 runs (5 to 19 atoms): 80 to 1,398 s each on 8 vCPUs (AMD EPYC).", "ωB97X-D3(BJ) relaxations and vibrations, and single points in four functionals, in PySCF, 2 runs (2 to 16 atoms): 10 to 340 s each on 4 vCPUs (AMD EPYC).", "search for a reaction's path, with the learned potential OrbMol-v2 (21 atoms): 905 s on 16 vCPUs (AMD EPYC).", "ωB97X-D3(BJ) single points along a path, in PySCF (21 atoms): 448 s on 16 vCPUs (Intel Xeon).", "ωB97X-D3(BJ) relaxation of a complex, its vibrations, and single points in four functionals, in PySCF (21 atoms): 1,168 s on 16 vCPUs (AMD EPYC).", "CCSD(T) in a triple-zeta basis, and MP2 in that and a quadruple-zeta one, in PySCF (5 atoms): 209 s on 8 vCPUs (AMD EPYC).", "CCSD(T) in a triple-zeta basis, and MP2 in that and a quadruple-zeta one, in PySCF (16 atoms): 439 s on 16 vCPUs (AMD EPYC).", "CCSD(T) in a triple-zeta basis, and MP2 in that and a quadruple-zeta one, in PySCF (19 atoms): 6,450 s on 32 vCPUs (AMD EPYC).", "CCSD(T) in a triple-zeta basis, and MP2 in that and a quadruple-zeta one, in PySCF (2 atoms): 4 s on 4 vCPUs (AMD EPYC)."]}